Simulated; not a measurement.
{"reaction": "SiCl2(OH)2 + H2O → SiCl(OH)3 + HCl", "what": "Protolysis in the gas: the OH of H2O takes the place of Cl on Si, and that leaves with its H.", "about": "One reaction of two uncharged molecules in the gas. The first is a precursor for atomic layer or chemical vapour deposition, a fragment of one or the product of its earlier exchanges, and the other a co-reactant, etchant, by-product or radical that it may meet. Such reactions run where doses overlap, and are only analogues of those on a surface. The reaction was listed by rule, so the same pair may react faster in another way, and its molecules may never have been made. Each is taken as a monomer, though some, such as BH3 and many of Al's, dimerise. Formulas show which atoms are joined, and no multiple bonds.", "method": {"program": "PySCF 2.15.1, in Gaussian basis sets with density fitting. Elements beyond Kr have scalar-relativistic core potentials, and lighter ones no relativity.", "search": "The learned potential OrbMol-v2 searched each molecule's shapes, conformers and spins. It sought the path from random guesses with the bonds half made, and by drawing the free molecules together, and followed each saddle down on both sides. Isomers of one complex are taken to interconvert freely.", "structures": "The lowest few forms of each molecule and the lowest path's saddles were relaxed in ωB97X-D3(BJ), in def2-TZVP with def2-SVP on C and H. So were that path's intermediates, and the reactants' complex and the deepest one where the potential binds them by over 34 kJ/mol, in one whole spin. That functional also gave the harmonic vibrations (by finite differences), the dipoles, the Mayer bond orders and the Hirshfeld charges, whose free atoms are spherical, spin-restricted Hartree–Fock ones.", "energies": "Single points on those structures in def2-TZVPD, with no counterpoise correction. ωB97M-V is the main method, and each molecule has the spin that is lowest in it. Open shells are unrestricted, and so is a singlet saddle, pair's complex or molecule with a partly filled d shell, where ωB97X-D3(BJ) finds that lower. Those states were tested for stability only in that functional, from which the others start. The d⁰ molecules of Cr, Ru and Os were tested too, unless a doubt says otherwise, but are taken as open shells only where all four functionals prefer that by 8 kJ/mol or more, since exact exchange favours it. Other singlet molecules are restricted and untested. r²SCAN has no exact exchange, and usually puts barriers too low. Spin–orbit coupling is left out, but for the levels of free O, OH and halogen atoms, which are from separate first-order PBE0 runs in our DFT code.", "CCSD(T)": "On restricted Hartree–Fock orbitals with a frozen core, in def2-TZVPP, plus MP2's change on going to def2-QZVPP. It isn't extrapolated to a complete basis. Transition metals' outer s and p shells, and the d shells of Ga to Br and In to I, are correlated in these valence bases with no counterpoise correction, which overbinds their saddles and complexes (by up to 26 kJ/mol, or 39%, in a few tests in MP2).", "thermal_terms": "Ideal gases at 1 bar, of rigid rotors with unscaled harmonic vibrations, each in one conformer. The entropy of modes under about 100 cm⁻¹ is damped by Grimme's formula. All the methods share these terms.", "rates": "Transition-state theory from the free reactants over each saddle, with Eckart's tunnelling. That is in series with their meeting, as hard spheres 5 Å across, and with the products' parting, by detailed balance with such a meeting (or for a single product, with its falling apart at kT/h). They're forward rates, in the limit of high pressure, with any complex in a steady state. An error of 10 kJ/mol changes one eightfold at 300 °C. The shared entropies' error can be tenfold too, and isn't in the spread."}, "known_errors": ["Against measurements on small molecules, ωB97M-V missed three of our five marks. Its reaction enthalpies are off by 7 kJ/mol on average (8%) in 27 cases with no transition metal, which passed, and by 20 (24%) in 14 with one, which missed. Its 16 rates of abstraction are off threefold on average, which passed. Its 12 other rates are off twentyfold, and their changes between like cases by 106%, which missed. The worst are its only two of transition metals: Ti(NMe2)4 with NH3 is ten million times too slow, for no known reason, and Fe(CO)4 with H2, which changes spin, 20,000 times too fast. Its 20 activation energies are off by 7 kJ/mol (42%), which missed. In that order CCSD(T), which lacks that Ti case, is off by 6%, 16%, elevenfold, eightfold and 21%. Four more cases have no calculated rate. Nearly all the rates are of silanes and germanes, and none is of Mo, W, Ru, Rh or Ir, nor of an exchange between centres, a silylation, an addition to an oxo or a transfer of O.", "In 47 random cases with a rate, most of them small, a separate search from other random starts gave one over ten times higher in 1 (2%), by 300,000 times, and over ten times lower in 2.", "DFT refines only the potential's lowest saddle for a stage, unless that fails. "], "molecules": {"SiCl2(OH)2": {"spin": "singlet", "reacting_bonds": ["Si–Cl 2.04 Å, order 1.18"], "charges_e": ["Si +0.47"], "dipole_D": 0.47, "symmetry_number": 2}, "H2O": {"spin": "singlet", "reacting_bonds": ["H–O 0.96 Å, order 1.00"], "dipole_D": 2.05, "symmetry_number": 2}, "SiCl(OH)3": {"spin": "singlet", "reacting_bonds": ["Si–O 1.62 Å, order 1.29"], "charges_e": ["Si +0.52"], "dipole_D": 0.68, "symmetry_number": 3}, "HCl": {"spin": "singlet", "reacting_bonds": ["H–Cl 1.28 Å, order 0.99"], "dipole_D": 1.26, "symmetry_number": 1}}, "reaction_enthalpy_at_298_K_kJ_mol": {"ωB97M-V": -20.3, "PW6B95-D3(BJ)": -18.8, "PBE0-D3(BJ)": -14.8, "r²SCAN-D4": -19.6, "CCSD(T)": -22.7, "range": "7.9 kJ/mol, 41% of their mean size", "signs": "agree"}, "of_which_zero_point_kJ_mol": -4.9, "reaction_entropy_at_298_K_J_mol_K": -8.6, "ωB97M-V_reaction_free_energy_at_1_bar_kJ_mol": {"100 °C": -17.1, "200 °C": -16.3, "300 °C": -15.7, "400 °C": -15.1}, "paths": [{"whole_spin": "singlet", "tries": 312, "path": "The lowest found. A lower one may exist.", "stages": [{"saddle_between": "the reactants' complex and the products' complex, by descents in DFT", "imaginary_mode_cm-1": "153i", "enthalpy_over_the_free_reactants_at_298_K_kJ_mol": {"ωB97M-V": 45.2, "PW6B95-D3(BJ)": 47.0, "PBE0-D3(BJ)": 45.9, "r²SCAN-D4": 42.7, "CCSD(T)": 53.5, "range": "10.8 kJ/mol, 23% of their mean size", "signs": "agree"}, "of_which_zero_point_kJ_mol": 13.0, "entropy_at_298_K_J_mol_K": -170.7, "parting": ["Si–Cl 2.52 Å, order 0.56", "H–O 1.00 Å, order 0.81"], "forming": ["Si–O 1.83 Å, order 0.74", "H–Cl 2.01 Å, order 0.18"], "charge_on_the_first_reactants_atoms_e": -0.29, "structure_Å": "O 0.00 0.00 0.00; H -0.94 -0.21 -0.03; Si 0.93 -1.32 0.19; O 1.26 -2.46 -0.90; H 0.53 -3.08 -1.03; Cl -1.21 -2.55 0.68; Cl 2.78 -0.39 0.34; O 1.05 -1.89 1.92; H 0.13 -2.22 2.13; H 1.46 -1.28 2.56"}], "lowest_complexes_found": [{"what": "the reactants' complex", "enthalpy_over_the_free_reactants_at_298_K_kJ_mol": {"ωB97M-V": -30.1, "PW6B95-D3(BJ)": -27.8, "PBE0-D3(BJ)": -31.1, "r²SCAN-D4": -31.5, "range": "3.7 kJ/mol, 12% of their mean size", "signs": "agree"}, "entropy_at_298_K_J_mol_K": -130.3, "parting": ["Si–Cl 2.04 Å, order 1.19", "H–O 0.97 Å, order 0.98"], "forming": ["Si–O 3.43 Å, order 0.02", "H–Cl 4.37 Å, order 0.00"], "charge_on_the_first_reactants_atoms_e": -0.07}]}], "rates": {"°C": [100, 200, 300, 400], "log10_rate_constant_cm3_per_molecule_and_s": {"ωB97M-V": [-21.6, -20.1, -19.1, -18.4], "PW6B95-D3(BJ)": [-21.9, -20.3, -19.3, -18.5], "PBE0-D3(BJ)": [-21.7, -20.2, -19.2, -18.4], "r²SCAN-D4": [-21.3, -19.8, -18.9, -18.2], "CCSD(T)": [-22.8, -21.0, -19.9, -19.0], "range": [1.5, 1.2, 1.0, 0.8]}, "ωB97M-V_log10_chance_per_collision": [-12.4, -10.9, -9.9, -9.2], "ωB97M-V_limited_at_300_°C_by": "a saddle", "ωB97M-V_tunnelling_factor_at_the_highest_saddle": [1.0, 1.0, 1.0, 1.0]}, "doubts": ["Some of these results are doubtful; see the notes after them."], "notes_on_the_results": {"doubts": ["On the potential the singlet saddle's descent towards the reactants stops in a strained form, about 36 kJ/mol over them. The way between the two wasn't sought, so the barrier may be higher."]}, "run_times": ["search over shapes, conformers and spins, with the learned potential OrbMol-v2, 4 runs (2 to 8 atoms): 10 to 30 s each on 4 vCPUs (AMD EPYC, Intel Xeon).", "ωB97X-D3(BJ) relaxations and vibrations, and single points in four functionals, in PySCF, 2 runs (7 to 8 atoms): 154 to 157 s each on 8 vCPUs (AMD EPYC).", "ωB97X-D3(BJ) relaxations and vibrations, and single points in four functionals, in PySCF, 2 runs (2 to 3 atoms): 8 to 18 s each on 4 vCPUs (AMD EPYC).", "search for a reaction's path, with the learned potential OrbMol-v2, 2 runs (10 atoms): 231 to 394 s each on 16 vCPUs (AMD EPYC).", "ωB97X-D3(BJ) saddle search and vibrations, and single points in four functionals, in PySCF (10 atoms): 972 s on 8 vCPUs (AMD EPYC).", "ωB97X-D3(BJ) relaxation of a complex, its vibrations, and single points in four functionals, in PySCF (10 atoms): 559 s on 8 vCPUs (Intel Xeon).", "CCSD(T) in a triple-zeta basis, and MP2 in that and a quadruple-zeta one, in PySCF (10 atoms): 835 s on 16 vCPUs (AMD EPYC).", "CCSD(T) in a triple-zeta basis, and MP2 in that and a quadruple-zeta one, in PySCF, 2 runs (7 to 8 atoms): 250 to 360 s each on 8 vCPUs (AMD EPYC).", "CCSD(T) in a triple-zeta basis, and MP2 in that and a quadruple-zeta one, in PySCF, 2 runs (2 to 3 atoms): 4 to 5 s each on 4 vCPUs (AMD EPYC)."]}